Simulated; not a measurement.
{"formula": "Ti3ZnC", "space_group": "Cmcm", "property": "Bader charges", "method": {"name": "r²SCAN, with Bader's analysis of the density", "program": "our DFT code", "known_error": "In our tests on over 100 crystals, our DFT code's and VASP's mean charges of an element differed by 0.01 e in the median, and by about 0.3 e at most, in perchlorates, where our DFT code's match a calculation with all the electrons."}, "notes": ["Sites are numbered by element in the order of the structure's list, and are given only where an element's atoms differ by 0.05 e or more.", "A Bader charge is not an oxidation state: in a salt it's usually smaller, and in an alloy it also counts how the atoms share the space.", "Our own script averages the atoms' charges, and gives any maximum of the density on a bond between two like atoms of a non-metal or metalloid to those atoms.", "Electrons between the atoms, as in an electride, count as an atom's unless the density has a maximum there."], "caution": "The crystal's structure or ground state is in some doubt; see the notes after the results.", "structure": {"cell": {"a": 3.106, "b": 10.739, "c": 8.409}, "sites": [["Ti", "4c", 0, 0.0395, 0.25], ["Ti", "8f", 0, 0.3727, 0.042], ["Zn", "4c", 0, 0.7474, 0.25], ["C", "4a", 0, 0, 0]], "relaxed_in": "r²SCAN", "starting_structure": "a guess, made by putting other elements into another crystal's structure, and relaxing or resizing it with learned potentials"}, "values": {"mean_charges_e": {"Ti": 1.25, "Zn": -1.55, "C": -2.21}, "charges_of_unlike_sites_e": {"Ti1": 1.14, "Ti2": 1.31}, "mean_basin_volumes_Å3": {"Ti": 11.4, "Zn": 22.1, "C": 13.8}}, "ground_state": {"method": "r²SCAN", "program": "our DFT code", "energy_above_hull_meV_per_atom": 0, "magnetic_order": "none"}, "notes_on_the_results": {"notes": ["The remaining notes are on the crystal's structure and ground state.", "Learned potentials relaxed some other structures of this formula and put them higher, and DFT didn't calculate them, so one may still be lower."]}, "run_times": {"this_property": ["Our DFT code, r²SCAN single point with Bader charges (10 atoms, 648 k-points): 43 s on 4 vCPUs (Intel Xeon)."]}}